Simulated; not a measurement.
{"property": "local vibrational modes of a defect", "host": "silicon", "formula": "Si", "defect": "Sb on a site of Si paired with an interstitial C", "symbol": "Sb_Si–C_i", "charge": "+1", "space_group_of_the_host": "Fd-3m", "series": ["Local modes of an interstitial C paired with another defect, in silicon", "Local modes of Sb_Si–C_i in silicon, by charge", "Local modes of Sb_Si–C_i(+1) across hosts"], "method": "Every value is calculated by DFT, and not measured, in the plane-wave PAW program VASP 6.6.1, and is in the meta-GGA r²SCAN unless it's under another method's name. The cell has 216 sites, on the lattice of r²SCAN in our DFT code, with one mean-value k-point, a cutoff of 500 eV and the PAW files C_GW_new, Sb_GW and Si. Its charge has a uniform background, and its forces no correction for that. Each run began with a rough one in PBEsol, from neutral atoms, whose mismatch in charge can set off a BRMIX warning there. The form and spin that it starts from were the lowest at this charge in HSE06, in a search of many sites, shapes and spins in our DFT code, on an earlier build, in which this charge is stable for some Fermi levels. That leaves out states whose carrier spreads into the host's bands. Such a search misses a lower form in about 4% of cases. r²SCAN relaxed that start, and moved the light atom (C#1) by ±0.02 Å along three axes. The other force constants began as the perfect supercell's in r²SCAN, with guessed springs for new bonds. Those that a local mode needs were then calculated, by further moves along it, until at least 95% of it lay along calculated moves. That analysis is by our own code. To compare methods, r²SCAN, the screened hybrid HSE06 and the GGAs PBEsol and RPBE were each set to relax the defect in a cell of 64 sites with one k-point, and to move it there along the highest of those modes, up to three (only the highest of a degenerate set), allowing for a small change in their shape. All keep that one lattice. Each method's own would change its values. There is no dispersion term, spin–orbit coupling, temperature or zero-point expansion of the lattice.", "lab_check": "For modes of heavier atoms, r²SCAN passed a check against 45 measured lines in semiconductors, with none in an oxide. It found no mode for one. Its harmonic values of the rest were 2.0% off on average and 9% at worst, and its changes between defects in one host were 8% off, with the right sign in 269 of the 270 that were over 3%. HSE06 was about 2% off, and PBEsol and RPBE 3 to 4% too low. Over both H and heavier atoms, 45 isotope shifts were 4.6% off. Most of the measured lines were read in abstracts, reviews and tables, and no mode in a gap of the host's bands was among them.", "known_error": "In four defects in silicon, a 2×2×2 k-mesh changed the local modes in this cell by at most 1.3%. But it changed the two of H beside Pt by 6% and 25%, and H beside Ag didn't converge on it, so a defect with a deep level and a soft bond can be much further off. Harder PAW files at 950 eV changed 115 defects' modes by 0.5% on average and 7% at most. Moving every atom changed three defects' by at most 0.2%. A mode near a band's edge can count as local in one cell and not in another, and one can be missed if it's weakly localised, above all in a gap, or if it lies mostly on a displaced neighbour. Under 1,000 cm⁻¹ HSE06's values, which come from its forces, are now and then rough. ", "definitions": "A local mode here lies outside the perfect crystal's phonon bands (over 1% above their top, or in a gap and 2.5% clear of them), and has at least 30% of its kinetic energy on the light atoms and their neighbours. The defect's other atoms may have modes of their own, which are given apart, and only where they were calculated and lie over 2% above the bands. The point group is that of the atoms within about 3 Å of the defect, to 0.05 Å. Modes that it makes degenerate are given as one, at their mean, since the cell's shape and its k-points can split them, and can lower the point group too. Wavenumbers are harmonic unless they're called anharmonic, and are for each element's commonest isotope. Whether a mode shows in infrared absorption or Raman scattering isn't calculated. A light atom's force constants and own wavenumbers are with every other atom held, along its three principal axes, and aren't lines of a spectrum. Its quartiles are those of the wavenumbers among which its kinetic energy along that axis is shared once all atoms move. Inside the host's bands these are rough, since they rest mostly on the perfect crystal's force constants, and are no sharp lines. A small v is a vacancy.", "notes": ["HSE06 has no value for a mode that may mix strongly with others in that method, or that it found unstable.", "PBEsol has no value for a mode that may mix strongly with others in that method, or that it found unstable.", "RPBE has no value for a mode that may mix strongly with others in that method, or that it found unstable."], "structure_in_r²SCAN": {"shape": "One C lies between the sites, with 3 Si at 1.73 to 1.81 Å. One Sb lies on a 4-fold site of Si, with 4 Si at 2.58 to 2.69 Å. Those two atoms are 3.85 Å apart.", "point_group": "Cs", "atoms_Å": {"C#1": "0.000 0.000 0.000", "Si#2": "0.054 -0.079 1.732", "Si#3": "1.161 -1.160 -0.671", "Si#4": "-1.233 1.227 -0.505", "Sb#5": "2.612 -2.626 1.061"}, "largest_force_left_eV/Å": 0.005}, "electrons_in_r²SCAN": {"net_spin_μB": 0, "least_gap_within_one_spin_at_the_k_point_eV": 0.56, "energies_of_other_net_spins_above_it_unrelaxed_with_64_sites_and_one_k_point_eV": {"2 μB": 0.42}}, "top_of_the_host's_phonon_bands_in_r²SCAN": "519 cm⁻¹, from the force constants of a perfect cell of 216 sites.", "local_modes": [{"r²SCAN_wavenumber_cm⁻¹": 986, "degeneracy": 1, "lies": "90% above the host's phonon bands", "shares_of_its_kinetic_energy": {"C#1": 0.81, "Si#3": 0.11, "Si#4": 0.05, "Si#2": 0.03}, "moves_for_a_longest_of_1": {"C#1": "-0.65 0.64 0.41", "Si#2": "0.00 0.00 -0.13", "Si#3": "0.16 -0.16 -0.10", "Si#4": "0.11 -0.11 0.04"}, "changes_of_bonds_with_those_moves": {"C#1–Si#2": -0.49, "C#1–Si#3": 1.24, "C#1–Si#4": -0.92}, "direction_of_C#1's_move": "11° from a ⟨111⟩ direction", "isotopes_in_r²SCAN": [{"change": "¹³C in place of ¹²C at C#1", "wavenumber_cm⁻¹": 955, "shift_cm⁻¹": -31.2}, {"change": "³⁰Si in place of ²⁸Si at Si#3", "wavenumber_cm⁻¹": 983, "shift_cm⁻¹": -3.7}], "by_method_with_64_sites_and_one_k_point_cm⁻¹": {"r²SCAN": 1006, "HSE06": 1012, "PBEsol": 996, "RPBE": 992}, "methods'_range_as_%_of_their_mean": 2.0}, {"r²SCAN_wavenumber_cm⁻¹": 951, "degeneracy": 1, "lies": "83% above the host's phonon bands", "motion": "It mainly stretches Si#2–C#1.", "shares_of_its_kinetic_energy": {"C#1": 0.76, "Si#2": 0.21, "Si#4": 0.03}, "moves_for_a_longest_of_1": {"C#1": "-0.30 0.32 -0.90", "Si#2": "0.01 -0.02 0.34", "Si#4": "0.09 -0.09 0.05"}, "changes_of_bonds_with_those_moves": {"C#1–Si#2": 1.26, "C#1–Si#3": 0.1, "C#1–Si#4": -0.81}, "direction_of_C#1's_move": "26° from a ⟨100⟩ direction", "isotopes_in_r²SCAN": [{"change": "¹³C in place of ¹²C at C#1", "wavenumber_cm⁻¹": 923, "shift_cm⁻¹": -28.1}, {"change": "³⁰Si in place of ²⁸Si at Si#2", "wavenumber_cm⁻¹": 944, "shift_cm⁻¹": -6.7}], "by_method_with_64_sites_and_one_k_point_cm⁻¹": {"r²SCAN": 950, "HSE06": 966, "PBEsol": 909, "RPBE": 918}, "methods'_range_as_%_of_their_mean": 6.1}, {"r²SCAN_wavenumber_cm⁻¹": 528, "degeneracy": 1, "lies": "2% above the host's phonon bands", "motion": "It's mostly a motion of other atoms, with under a tenth of its kinetic energy on C#1.", "shares_of_its_kinetic_energy": {"Si#3": 0.28, "Si#4": 0.24, "Si#2": 0.11}, "moves_for_a_longest_of_1": {"C#1": "0.12 -0.10 0.25", "Si#2": "-0.02 -0.05 0.63", "Si#3": "0.56 -0.59 -0.58", "Si#4": "-0.63 0.57 -0.36"}, "changes_of_bonds_with_those_moves": {"C#1–Si#2": 0.37, "C#1–Si#3": 0.92, "C#1–Si#4": 1.14}, "note": "In a cell of 64 sites with one k-point it changed its shape, or by over 6%, so its value is less sure, and the methods aren't compared on it."}], "light_atoms_in_r²SCAN": [{"atom": "C#1", "neighbours_Å": {"Si#2": 1.734, "Si#3": 1.773, "Si#4": 1.811}, "principal_axes": [{"axis": "-0.69 0.69 0.23", "force_constant_eV/Å²": 35.4, "own_wavenumber_cm⁻¹": 895, "quartiles_cm⁻¹": [990, 990, 990]}, {"axis": "-0.16 0.17 -0.97", "force_constant_eV/Å²": 30.7, "own_wavenumber_cm⁻¹": 835, "quartiles_cm⁻¹": [530, 950, 950]}, {"axis": "0.71 0.71 0.01", "force_constant_eV/Å²": 1.51, "own_wavenumber_cm⁻¹": 185, "quartiles_cm⁻¹": [90, 170, 230]}]}], "bonds_by_method_with_64_sites_and_one_k_point_Å": {"mean from C#1 to Si#2 and Si#3": {"r²SCAN": 1.751, "HSE06": 1.748, "PBEsol": 1.763, "RPBE": 1.763}}, "host_crystal": {"primitive_cell_Å": ["0.0000 2.7221 -2.7221", "-2.7221 -2.7221 0.0000", "0.0000 2.7221 2.7221"], "supercell_matrices": {"216 sites": [[-3, -6, -3], [-3, 0, 3], [-3, 0, -3]], "64 sites": [[-2, -4, -2], [-2, 0, 2], [-2, 0, -2]]}}, "run_times": ["r²SCAN relaxation, force constants and local modes, in VASP, in the main cell (217 atoms): 3,437 s on 32 vCPUs (AMD EPYC).", "r²SCAN relaxation and displacements, in VASP, in the small cell (65 atoms): 384 s on 16 vCPUs (AMD EPYC).", "HSE06 relaxation and displacements, in VASP, in the small cell (65 atoms): 631 s on 16 vCPUs (Intel Xeon).", "PBEsol relaxation and displacements, in VASP, in the small cell (65 atoms): 116 s on 16 vCPUs (Intel Xeon).", "RPBE relaxation and displacements, in VASP, in the small cell (65 atoms): 151 s on 16 vCPUs (AMD EPYC).", "r²SCAN single point at another spin, in VASP, in the small cell (65 atoms): 46 s on 16 vCPUs (Intel Xeon)."]}